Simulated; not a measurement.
{"series": "Core-level shifts of Sn in β-Ga₂O₃", "what_changes": "its site, its partner and the charge", "about": "These values are gathered from the members' own records, and the series may have further members that aren't given here. A pair of members is compared in the methods that have both. The methods disagree on it if two put it in opposite orders, each by more than any stated margin, and it's otherwise too close to tell if one is within that margin. Signs are counted likewise. A percentage is null where the mean size is within the margin. Agreement between methods doesn't show that they're right.", "quantities": [{"quantity": "its Sn 3d shift, against the line of Sn_Ga(+1) in the same crystal, in eV", "methods_and_checks": ["Each is a ΔSCF shift in VASP, with a whole core hole, on r²SCAN's structure in a cell of 170 sites, and is positive for a higher binding energy. A small v is a vacancy. This method missed its lab check: r²SCAN's shifts of hosts' atoms were a mean 56% off those measured for the same bonds at surfaces, at interfaces and in films, mostly too large at charged defects and too small at neutral ones, and its shifts of guests were 89% off. That of Si–H in silicon had the wrong sign, and no metal's line was checked."], "members": [{"member": "Al_Ga–Sn_Ga(+1)", "note": "The Sn has 6 O at 2.01 to 2.11 Å. The site of Ga that holds Al is of kind 2 of 2, which has 6 O at 1.94 to 2.07 Å in the perfect crystal. The site of Ga that holds Sn is of kind 2 of 2, which has 6 O at 1.94 to 2.07 Å in the perfect crystal.", "r²SCAN": 0.03, "HSE06": 0.03, "PBEsol": 0.03}, {"member": "Be_Ga–Sn_Ga(0)", "note": "The Sn has 6 O at 2.02 to 2.12 Å. The site of Ga that holds Be is of kind 1 of 2, which has 4 O at 1.84 to 1.87 Å in the perfect crystal. The site of Ga that holds Sn is of kind 2 of 2, which has 6 O at 1.94 to 2.08 Å in the perfect crystal.", "r²SCAN": -0.43, "HSE06": -0.43, "PBEsol": -0.41}, {"member": "C_O–Sn_Ga(+1)", "note": "The Sn has 5 O at 2.05 to 2.20 Å and 1 C at 2.09 Å. The site of O that holds C is of kind 2 of 3, which has 3 Ga at 1.84 to 1.94 Å in the perfect crystal. The site of Ga that holds Sn is of kind 2 of 2, which has 6 O at 1.94 to 2.07 Å in the perfect crystal.", "r²SCAN": -0.53, "HSE06": -0.55, "PBEsol": -0.51}, {"member": "C_O–Sn_Ga(-1)", "note": "The Sn has 1 C at 2.06 Å and 5 O at 2.06 to 2.21 Å. The site of O that holds C is of kind 1 of 3, which has 4 Ga at 1.87 to 2.07 Å in the perfect crystal. The site of Ga that holds Sn is of kind 2 of 2, which has 6 O at 1.94 to 2.07 Å in the perfect crystal.", "r²SCAN": -1.73, "HSE06": -1.79, "PBEsol": -1.64}, {"member": "Ca_Ga–Sn_Ga(0)", "note": "The Sn has 6 O at 2.02 to 2.12 Å. The site of Ga that holds Ca is of kind 2 of 2, which has 6 O at 1.94 to 2.07 Å in the perfect crystal. The site of Ga that holds Sn is of kind 2 of 2, which has 6 O at 1.94 to 2.07 Å in the perfect crystal.", "r²SCAN": -0.42, "HSE06": -0.42, "PBEsol": -0.4}, {"member": "F_O–Sn_Ga(0)", "note": "The Sn has 5 O at 2.12 to 2.37 Å and 1 F at 2.70 Å. The site of O that holds F is of kind 3 of 3, which has 3 Ga at 1.84 to 1.94 Å in the perfect crystal. The site of Ga that holds Sn is of kind 2 of 2, which has 6 O at 1.94 to 2.07 Å in the perfect crystal.", "r²SCAN": -1.7, "HSE06": -1.76, "PBEsol": -1.57}, {"member": "In_Ga–Sn_Ga(+1)", "note": "The Sn has 6 O at 2.01 to 2.11 Å. The site of Ga that holds In is of kind 2 of 2, which has 6 O at 1.94 to 2.07 Å in the perfect crystal. The site of Ga that holds Sn is of kind 2 of 2, which has 6 O at 1.94 to 2.07 Å in the perfect crystal.", "r²SCAN": 0.01, "HSE06": 0.01, "PBEsol": 0.01}, {"member": "Li_Ga–Sn_Ga(-1)", "note": "The Sn has 6 O at 1.97 to 2.15 Å. The site of Ga that holds Sn is of kind 2 of 2, which has 6 O at 1.94 to 2.07 Å in the perfect crystal. The site of Ga that holds Li is of kind 2 of 2, which has 6 O at 1.94 to 2.07 Å in the perfect crystal.", "r²SCAN": -0.94, "HSE06": -0.96, "PBEsol": -0.9}, {"member": "Mg_Ga–Sn_Ga(0)", "note": "The Sn has 6 O at 1.99 to 2.12 Å. The site of Ga that holds Mg is of kind 2 of 2, which has 6 O at 1.94 to 2.07 Å in the perfect crystal. The site of Ga that holds Sn is of kind 2 of 2, which has 6 O at 1.94 to 2.07 Å in the perfect crystal.", "r²SCAN": -0.46, "HSE06": -0.47, "PBEsol": -0.44}, {"member": "N_O–Sn_Ga(0)", "note": "The Sn has 5 O at 2.04 to 2.14 Å and 1 N at 2.06 Å. The site of O that holds N is of kind 1 of 3, which has 4 Ga at 1.87 to 2.07 Å in the perfect crystal. The site of Ga that holds Sn is of kind 2 of 2, which has 6 O at 1.94 to 2.07 Å in the perfect crystal.", "r²SCAN": -0.84, "HSE06": -0.87, "PBEsol": -0.8}, {"member": "Sn_Ga–H_i(0)", "note": "The Sn has 6 O at 2.02 to 2.12 Å. The site of Ga that holds Sn is of kind 2 of 2, which has 6 O at 1.94 to 2.07 Å in the perfect crystal.", "r²SCAN": -0.36, "HSE06": -0.37, "PBEsol": -0.36}, {"member": "Sn_Ga–O_i(-1)", "note": "The Sn has 7 O at 2.06 to 2.21 Å. The empty site of O is of kind 3 of 3, which has 3 Ga at 1.84 to 1.94 Å in the perfect crystal. The site of Ga that holds Sn is of kind 2 of 2, which has 6 O at 1.94 to 2.07 Å in the perfect crystal.", "r²SCAN": -0.94, "HSE06": -0.95, "PBEsol": -0.95}, {"member": "Sn_Ga–Zn_Ga(0)", "note": "The Sn has 6 O at 1.99 to 2.12 Å. The site of Ga that holds Sn is of kind 2 of 2, which has 6 O at 1.94 to 2.07 Å in the perfect crystal. The site of Ga that holds Zn is of kind 2 of 2, which has 6 O at 1.94 to 2.07 Å in the perfect crystal.", "r²SCAN": -0.49, "HSE06": -0.5, "PBEsol": -0.47}, {"member": "Sn_Ga–v_Ga(-2)", "note": "The Sn has 6 O at 2.01 to 2.06 Å. The empty site of Ga is of kind 1 of 2, which has 4 O at 1.84 to 1.87 Å in the perfect crystal. The empty site of Ga is of kind 1 of 2, which has 4 O at 1.84 to 1.87 Å in the perfect crystal.", "r²SCAN": -1.69, "HSE06": -1.72, "PBEsol": -1.63}, {"member": "Sn_Ga–v_O(+1)", "note": "The Sn has 3 O at 2.05 to 2.08 Å. The empty site of O is of kind 3 of 3, which has 3 Ga at 1.84 to 1.94 Å in the perfect crystal. The site of Ga that holds Sn is of kind 1 of 2, which has 4 O at 1.84 to 1.87 Å in the perfect crystal.", "r²SCAN": -0.67, "HSE06": -0.69, "PBEsol": -0.63}], "agreement": {"margin": 0.1, "all methods": {"on_each_member's_sign": {"agree": 13, "disagree": 0, "too_close_to_tell": 2}, "on_each_pair's_order": {"agree": 86, "disagree": 0, "too_close_to_tell": 19}}, "HSE06 against r²SCAN": {"on_each_member's_sign": {"agree": 13, "disagree": 0, "too_close_to_tell": 2}, "on_each_pair's_order": {"agree": 86, "disagree": 0, "too_close_to_tell": 19}, "mean_difference": -0.0187, "mean_absolute_difference_as_percent_of_the_mean_size": 2.5, "mean_absolute_difference_in_changes_between_members_as_percent_of_their_mean_size": 3.3}, "PBEsol against r²SCAN": {"on_each_member's_sign": {"agree": 13, "disagree": 0, "too_close_to_tell": 2}, "on_each_pair's_order": {"agree": 86, "disagree": 0, "too_close_to_tell": 19}, "mean_difference": 0.0327, "mean_absolute_difference_as_percent_of_the_mean_size": 4.5, "mean_absolute_difference_in_changes_between_members_as_percent_of_their_mean_size": 6.2}}}]}